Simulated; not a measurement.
{"series": "Ordered monolayers: R–PO(OH)₂ → RPO₃H* + ½ H₂; bare ZrN(100); 4.77 molecules per nm²", "what_changes": "the tail", "about": "These values are gathered from the members' own records, and the series may have further members that aren't given here. A pair of members is compared in the methods that have both. The methods disagree on it if two put it in opposite orders, each by more than any stated margin, and it's otherwise too close to tell if one is within that margin. Signs are counted likewise. A percentage is null where the mean size is within the margin. Agreement between methods doesn't show that they're right.", "quantities": [{"quantity": "the energy of the equation, per molecule, in eV", "methods_and_checks": ["Plane-wave PAW DFT in VASP 6.6.1, at 0 K with no vibrations. rev-vdW-DF2 relaxed the structures, and r²SCAN+rVV10, optB88-vdW and BEEF-vdW are single points on those. This slab is thin: with four more planes, one layer's change of work function went from 0.13 to 0.28 eV, and the energy moved by at most 0.05 eV (4%). These calculations missed our marks against measured monolayers, as their changes of work function are off by 69 to 87%, mostly too negative, and their energies are unchecked. A second, harder search of 55 random layers found a packing over 0.1 eV lower for 3 of them, by up to 0.3 eV (16%). It moved their changes of work function, which depend strongly on the packing, by about 0.14 eV (12%) on average, and by up to 1.6 eV."], "members": [{"member": "R = butyl", "rev-vdW-DF2": -4.12, "r²SCAN+rVV10": -4.46, "optB88-vdW": -4.5, "BEEF-vdW": -3.74}, {"member": "R = phenyl", "rev-vdW-DF2": -4.13, "r²SCAN+rVV10": -4.52, "optB88-vdW": -4.51, "BEEF-vdW": -3.53}, {"member": "R = octyl", "rev-vdW-DF2": -4.44, "r²SCAN+rVV10": -4.78, "optB88-vdW": -4.96, "BEEF-vdW": -4.03}, {"member": "R = dodecyl", "rev-vdW-DF2": -4.77, "r²SCAN+rVV10": -5.09, "optB88-vdW": -5.42, "BEEF-vdW": -4.31}, {"member": "R = octadecyl", "rev-vdW-DF2": -5.26, "r²SCAN+rVV10": -5.57, "optB88-vdW": -6.11, "BEEF-vdW": -4.76}], "agreement": {"margin": 0.1, "all methods": {"on_each_member's_sign": {"agree": 5, "disagree": 0}, "on_each_pair's_order": {"agree": 9, "disagree": 0, "too_close_to_tell": 1}}, "r²SCAN+rVV10 against rev-vdW-DF2": {"on_each_member's_sign": {"agree": 5, "disagree": 0}, "on_each_pair's_order": {"agree": 9, "disagree": 0, "too_close_to_tell": 1}, "mean_difference": -0.34, "mean_absolute_difference_as_percent_of_the_mean_size": 7.5, "mean_absolute_difference_in_changes_between_members_as_percent_of_their_mean_size": 6.2}, "optB88-vdW against rev-vdW-DF2": {"on_each_member's_sign": {"agree": 5, "disagree": 0}, "on_each_pair's_order": {"agree": 9, "disagree": 0, "too_close_to_tell": 1}, "mean_difference": -0.556, "mean_absolute_difference_as_percent_of_the_mean_size": 12.2, "mean_absolute_difference_in_changes_between_members_as_percent_of_their_mean_size": 41.4}, "BEEF-vdW against rev-vdW-DF2": {"on_each_member's_sign": {"agree": 5, "disagree": 0}, "on_each_pair's_order": {"agree": 9, "disagree": 0, "too_close_to_tell": 1}, "mean_difference": 0.47, "mean_absolute_difference_as_percent_of_the_mean_size": 10.3, "mean_absolute_difference_in_changes_between_members_as_percent_of_their_mean_size": 18.2}}}, {"quantity": "the change of work function, in eV", "methods_and_checks": ["Plane-wave PAW DFT in VASP 6.6.1, at 0 K with no vibrations. rev-vdW-DF2 relaxed the structures, and r²SCAN+rVV10, optB88-vdW and BEEF-vdW are single points on those. This slab is thin: with four more planes, one layer's change of work function went from 0.13 to 0.28 eV, and the energy moved by at most 0.05 eV (4%). These calculations missed our marks against measured monolayers, as their changes of work function are off by 69 to 87%, mostly too negative, and their energies are unchecked. A second, harder search of 55 random layers found a packing over 0.1 eV lower for 3 of them, by up to 0.3 eV (16%). It moved their changes of work function, which depend strongly on the packing, by about 0.14 eV (12%) on average, and by up to 1.6 eV."], "members": [{"member": "R = butyl", "rev-vdW-DF2": 0.18, "r²SCAN+rVV10": 0.32, "optB88-vdW": 0.23, "BEEF-vdW": 0.27}, {"member": "R = phenyl", "rev-vdW-DF2": -0.02, "r²SCAN+rVV10": 0.09, "optB88-vdW": 0.02, "BEEF-vdW": 0.09}, {"member": "R = octyl", "rev-vdW-DF2": 0.19, "r²SCAN+rVV10": 0.34, "optB88-vdW": 0.23, "BEEF-vdW": 0.27}, {"member": "R = dodecyl", "rev-vdW-DF2": 0.18, "r²SCAN+rVV10": 0.31, "optB88-vdW": 0.22, "BEEF-vdW": 0.26}, {"member": "R = octadecyl", "rev-vdW-DF2": 0.16, "r²SCAN+rVV10": 0.29, "optB88-vdW": 0.21, "BEEF-vdW": 0.25}], "agreement": {"margin": 0.3, "all methods": {"on_each_member's_sign": {"agree": 0, "disagree": 0, "too_close_to_tell": 5}, "on_each_pair's_order": {"agree": 0, "disagree": 0, "too_close_to_tell": 10}}, "r²SCAN+rVV10 against rev-vdW-DF2": {"on_each_member's_sign": {"agree": 0, "disagree": 0, "too_close_to_tell": 5}, "on_each_pair's_order": {"agree": 0, "disagree": 0, "too_close_to_tell": 10}, "mean_difference": 0.132, "mean_absolute_difference_as_percent_of_the_mean_size": null, "mean_absolute_difference_in_changes_between_members_as_percent_of_their_mean_size": null}, "optB88-vdW against rev-vdW-DF2": {"on_each_member's_sign": {"agree": 0, "disagree": 0, "too_close_to_tell": 5}, "on_each_pair's_order": {"agree": 0, "disagree": 0, "too_close_to_tell": 10}, "mean_difference": 0.044, "mean_absolute_difference_as_percent_of_the_mean_size": null, "mean_absolute_difference_in_changes_between_members_as_percent_of_their_mean_size": null}, "BEEF-vdW against rev-vdW-DF2": {"on_each_member's_sign": {"agree": 0, "disagree": 0, "too_close_to_tell": 5}, "on_each_pair's_order": {"agree": 0, "disagree": 0, "too_close_to_tell": 10}, "mean_difference": 0.09, "mean_absolute_difference_as_percent_of_the_mean_size": null, "mean_absolute_difference_in_changes_between_members_as_percent_of_their_mean_size": null}}}]}